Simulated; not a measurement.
{"material": "P4/nmm LaCuOSe(100) on Pnma Ba₅P₄(010)", "family": "junctions of semiconductors and insulators", "design": {"substrate": "Ba5P4", "film": "LaCuOSe", "fit": 1}, "method": "Our DFT code. r²SCAN+rVV10 with PAW at 480 eV and a dipole correction, on two stoichiometric slabs that meet at one interface, in vacuum. A metal's slab is about 12 Å thick, and another's about 18 to 22 Å, or less in the densest crystals. The learned potential PET-MAD, with D3, thins the strained film, relaxes each slab's far face, and searches the placings of a few stored endings. It moves a magnetic metal, and some other magnets, only as a whole, and those thin as a usual metal does. For up to three pairs of endings, DFT then relaxes up to 6 Å on each side of the interface, with the rest of the film rigid, and the same atoms of each slab alone. The values are those of the pair with the highest work of separation less the cost of its two cuts, which is the potential's less what the bare slabs gain in DFT. Band edges are the unstrained bulk crystals' in HSE06, plus spin–orbit shifts from r²SCAN in VASP where an element is as heavy as Cu (in a magnet, only with Se, Br, Te or I). They are lined up by the atoms' potentials in each slab's middle, and followed to the interface along any field there. Where a metal's carriers enter r²SCAN's own bands, they are read just behind the relaxed atoms. The crystals were relaxed once beforehand in VASP's r²SCAN+rVV10, and PET-MAD ranked their faces.", "check_against_measurements": {"summary": "The valence offsets were compared with published measurements on 103 pairs, whatever face was measured, and the conduction offsets on 40, many of them derived from measured gaps. They were 0.91 and 0.93 eV off (root mean square). Half of the valence offsets were within 0.38 eV, but 19 missed by over 1 eV, and the worst by 3.9 eV. Sorted afterwards, those with a face that is said to be made neutral by a partly filled plane, or with a warning of a field, did no better than predicting no change, and those with a gap of over 6 eV were about 1.2 eV off. The work and the dipole are unchecked. About a fifth of the library was added after this comparison: most of its magnets, ordered alloys and semimetals, every crystal of over 24 atoms, and those with Pr, Nd or a noble gas.", "properties": {"valence offset": {"bar": "missed, with a mean error in a change of 0.92 eV, against a bar of 0.35 and 1.76 for predicting no change", "least_change_taken_as_resolved": "0.95 eV"}, "conduction offset": {"bar": "missed, with a mean error in a change of 0.70 eV, against a bar of 0.35 and 1.42 for predicting no change", "least_change_taken_as_resolved": "0.95 eV"}}}, "no_result": "The band edges of bulk Ba₅P₄ couldn't be calculated, so no DFT was run on the interface. The electrons did not reach self-consistency.", "run_times": ["r²SCAN+rVV10 potentials and edges of a bulk crystal in our DFT code, 2 runs (8 to 36 atoms): 5 to 35 s each on 16 vCPUs (AMD EPYC, Intel Xeon).", "HSE06 band edges of a bulk crystal in our DFT code (36 atoms): 22 s on 60 vCPUs (AMD EPYC).", "HSE06 band edges of a bulk crystal in our DFT code (8 atoms): 14 s on 16 vCPUs (Intel Xeon).", "structure search with the learned potential PET-MAD and D3 (126 atoms): 246 s on 16 vCPUs (AMD EPYC)."]}